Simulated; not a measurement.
{"formula": "Ca2PdP3", "space_group": "P2_1/c", "property": "Bader charges", "method": {"name": "r²SCAN, with Bader's analysis of the density", "program": "our DFT code", "known_error": "In our tests on over 100 crystals, our DFT code's and VASP's mean charges of an element differed by 0.01 e in the median, and by about 0.3 e at most, in perchlorates, where our DFT code's match a calculation with all the electrons."}, "notes": ["Sites are numbered by element in the order of the structure's list, and are given only where an element's atoms differ by 0.05 e or more.", "A Bader charge is not an oxidation state: in a salt it's usually smaller, and in an alloy it also counts how the atoms share the space.", "Our own script averages the atoms' charges, and gives any maximum of the density on a bond between two like atoms of a non-metal or metalloid to those atoms.", "Electrons between the atoms, as in an electride, count as an atom's unless the density has a maximum there."], "values": {"mean_charges_e": {"Ca": 1.45, "Pd": -0.61, "P": -0.76}, "charges_of_unlike_sites_e": {"P1": -0.88, "P2": -0.7, "P3": -0.71}, "mean_basin_volumes_Å3": {"Ca": 13.6, "Pd": 23.0, "P": 23.6}}, "structure": {"cell": {"a": 5.989, "b": 6.849, "c": 11.848, "beta": 95.31}, "sites": [["Ca", "4e", 0.128, 0.2292, 0.1724], ["Ca", "4e", 0.3543, 0.751, 0.562], ["Pd", "4e", 0.3628, 0.5741, 0.3165], ["P", "4e", 0.1418, 0.1265, 0.9228], ["P", "4e", 0.1748, 0.055, 0.4087], ["P", "4e", 0.4113, 0.5857, 0.806]], "relaxed_in": "r²SCAN", "starting_structure": "a guess, made by putting other elements into another crystal's structure, and relaxing or resizing it with learned potentials"}, "ground_state": {"method": "r²SCAN", "program": "our DFT code", "energy_above_hull_meV_per_atom": 59, "magnetic_order": "none"}, "run_times": {"this_property": ["Our DFT code, r²SCAN single point with Bader charges (24 atoms, 180 k-points): 17 s on 16 vCPUs (AMD EPYC)."]}}